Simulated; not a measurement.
{"material": "P6/mmm AlB₂(10-11) on P4/nmm AgLaOS(102)", "family": "metals on semiconductors and insulators", "design": {"substrate": "AgLaOS", "film": "AlB2", "fit": 1}, "method": "One abrupt interface between two stoichiometric slabs in vacuum, at 0 K, with the film strained to the substrate. Indices are on the axes of each space group's standard setting. Each crystal was relaxed beforehand in r²SCAN+rVV10 in VASP. The learned potential PET-MAD ranked its faces and endings, and with D3 chose the arrangement, and but for magnetic metals and some other magnets set the film's thinning and inner displacements and each slab's far face, which DFT holds as they are. r²SCAN+rVV10 in our DFT code (PAW, 480 eV, dipole correction) relaxed up to 6 Å on each side of the interface, and the same atoms of each slab alone, for up to three pairs of endings. The values are those of the pair with the highest work of separation less the cost of its two cuts, which is the potential's less what the bare slabs gain in DFT. Band edges are those of the unstrained bulk crystals in HSE06, plus any spin–orbit shift from r²SCAN in VASP, lined up by the atoms' potentials in each slab's middle, and followed to the interface along any field there.", "check_against_measurements": {"summary": "The barriers were compared with published measurements on 249 pairs, whatever face was measured and with a pair's two barriers related by its measured gap, and were 0.45 eV off for electrons and 0.53 for holes (root mean square), with the largest misses on wide gaps. Their differences between two substrates under one metal beat predicting none, though for electrons only narrowly without the gaps of over 5 eV, but those between two metals on one substrate didn't: they were 0.44 eV off against 0.38, though 70% of those measured at 0.2 eV or more had the right sign. The works were compared with those of 62 pairs, mostly from liquid drops on ceramics or glass and then raised by 28% (the median by which the solid metals' calculated surface energies exceed their liquids' measured surface tensions), and were 0.76 J/m² too high on average, most of all on nitrides, SiC and diamond, and their differences were worse than predicting none (1.04 against 0.54 J/m²). The dipole is unchecked. Where two metals' barriers were calculated to differ by 0.65 eV or more, the measured difference was typically a third of that, so a ranking of metals is the calculation's, and may not hold in real contacts. The 25 electron barriers that were calculated at 0.6 eV or less, with 1.5 eV or more for holes, were 0.5 eV too low on average. About a fifth of the library was added after this comparison: most of its magnets, ordered alloys and semimetals, every crystal of over 24 atoms, and those with Pr, Nd or a noble gas. Eleven electron barriers with those metals, seven of them Cr's, were then 0.77 eV off, or 0.43 without Cr on BN, which was 2.2 eV too low. Three more were stopped unfinished.", "properties": {"electron barrier": {"bar": "missed, with an error in a change of substrate of 0.63 eV, against a bar of 0.40 and 1.31 for predicting no change", "least_change_taken_as_resolved": "0.65 eV"}, "hole barrier": {"bar": "missed, with an error in a change of substrate of 0.80 eV, against a bar of 0.40 and 1.71 for predicting no change", "least_change_taken_as_resolved": "0.8 eV"}}, "failed": {"a barrier's change between two metals on one substrate": "an error of 0.44 eV, against a bar of 0.40 and 0.38 for predicting no change", "work of separation": "an error in a change of 1.04 J/m², against a bar of 0.45 and 0.54 for predicting no change"}}, "known_limit": "Against measurements of liquid metals on crystals with a gap, this method's works of separation did worse than predicting no change. They are those of ideal, clean faces, and can be many times the measured ones, above all on diamond, SiC and nitrides.", "warnings": ["Nothing tests how far the two crystals would react in time, or whether this interface could be grown. Other faces, endings or oxygen contents can give very different values."], "caution": "Some of these results are doubtful; see the notes after them.", "substrate": {"formula": "AgLaOS", "space_group": "P4/nmm", "lattice_lengths_A": [4.052, 4.052, 9.009], "face": "(102)", "cells_in_the_ending": 1, "outer_planes_before_relaxing": "AgO, S at 0.3 Å, La₂ at 0.8 Å, S at 1.2 Å", "on_the_relaxed_bare_face": "each element's outermost atom lies at a depth of 0.0 Å for O, 0.3 Å for Ag, 0.3 Å for S and 0.7 Å for La", "hse06_gap_eV": 2.39, "r2scan_rvv10_gap_without_spin_orbit_coupling_eV": 1.77, "spin_orbit_coupling_included": true, "bare_ionisation_energy_eV": 5.05, "bare_electron_affinity_eV": 2.65}, "film": {"formula": "AlB2", "space_group": "P6/mmm", "lattice_lengths_A": [2.988, 2.988, 3.265], "face": "(10-11)", "cells_in_the_ending": 1, "outer_planes_before_relaxing": "B, Al at 0.3 Å, B at 0.7 Å, B at 2.0 Å", "on_the_relaxed_bare_face": "each element's outermost atom lies at a depth of 0.0 Å for Al and 0.1 Å for B", "note": "The lattice lengths are the unstrained crystal's, and the bare levels the strained film's.", "bare_work_function_eV": 4.38}, "fit": "8 cells of AlB₂(10-11) on 2 of AgLaOS(102), with [10-1-2] along [010], in 98.2 Å² and 240 atoms; the film is strained by +1.4% and −2.7% in the plane and +1.4% along its normal", "values": {"electron_barrier_eV": 0.41, "hole_barrier_eV": 1.98, "work_of_separation_J_per_m2": 1.43, "shortest_distance_across_A": 1.55, "interface_dipole_eV": 1.32}, "standard_errors": {}, "definitions": {"electron_barrier_eV": "The substrate's conduction edge less the Fermi level.", "hole_barrier_eV": "The Fermi level less the substrate's valence edge.", "work_of_separation_J_per_m2": "The energy to part the interface into two relaxed slabs, with the film still strained.", "shortest_distance_across_A": "The shortest distance between an atom of the substrate and one of the film.", "interface_dipole_eV": "How far joining raises the film's levels against the substrate's, from where a common vacuum level puts them."}, "search": ["the learned potential PET-MAD, with D3's dispersion, relaxed 32 placings, and has a work of separation of 1.67 J/m² for this one", "AgLaOS ends, before relaxing and in one cell of its face, in AgO, S at 0.3 Å, La₂ at 0.8 Å, S at 1.2 Å", "AlB₂ ends, before relaxing and in one cell of its face, in B, Al at 0.3 Å, B at 0.7 Å, B at 2.0 Å"], "other_endings": [], "bonding": "shortest distance across 1.55 Å (B–O, the film's atom first); contacts within 1.17 times their covalent radii and 0.7 Å of both atoms' shortest: B–O 1.0 per nm² at 1.55 Å, Al–O 3.1 per nm² at 1.81–1.98 Å, B–S 1.0 per nm² at 1.98 Å, B–Ag 3.1 per nm² at 2.28–2.54 Å, Al–S 3.1 per nm² at 2.34–2.39 Å, Al–Ag 5.1 per nm² at 2.54–2.80 Å, B–La 3.1 per nm² at 3.04–3.35 Å, Al–La 1.0 per nm² at 3.45 Å", "structure": {"cell_A": [[8.104, 0.0, 0.0], [0.0, 12.118, 0.0], [0.0, 0.0, 43.2]], "symbols": "Ag O S La La S Ag O Ag O S La La S Ag O Ag O S La La S Ag O Ag O S La La S Ag O Ag O S La La S Ag O Ag O S La La S Ag O Ag O S La La S Ag O Ag O S La La S Ag O Ag O S La La S Ag O Ag O S La La S Ag O Ag O S La La S Ag O Ag O S La La S Ag O B Al B B Al B B Al B B Al B B Al B B Al B B Al B B Al B B Al B B Al B B Al B B Al B B Al B B Al B B Al B B Al B B Al B B Al B B Al B B Al B B Al B B Al B B Al B B Al B B Al B B Al B B Al B B Al B B Al B B Al B B Al B B Al B B Al B B Al B B Al B B Al B B Al B B Al B B Al B B Al B B Al B B Al B B Al B B Al B B Al B B Al B B Al B B Al B", "substrate_atoms": 96, "positions_from_the_learned_potential_A": [[0.0, 10.71, 7.31], [0.0, 4.63, 7.01], [0.0, 1.23, 7.28], [8.1, 6.86, 7.75], [2.02, 3.72, 7.75], [2.03, 9.27, 7.87], [2.03, 0.14, 8.46], [2.03, 5.94, 8.5], [8.1, 1.32, 9.97], [0.0, 7.31, 10.0], [0.0, 3.93, 10.31], [8.1, 9.61, 10.64], [2.03, 6.4, 10.85], [2.03, 12.06, 11.12], [2.02, 2.6, 11.49], [2.03, 8.68, 11.46], [0.0, 3.99, 12.97], [0.0, 10.05, 12.97], [0.0, 6.64, 13.31], [0.0, 0.2, 13.65], [2.03, 9.13, 13.79], [2.03, 2.7, 14.13], [2.03, 5.34, 14.47], [2.03, 11.4, 14.47], [0.0, 6.7, 15.98], [0.0, 0.64, 15.98], [0.0, 9.35, 16.32], [0.0, 2.91, 16.66], [2.03, 11.84, 16.8], [2.03, 5.41, 17.14], [2.03, 8.05, 17.49], [2.03, 1.99, 17.49], [0.15, 9.47, 19.06], [8.1, 3.37, 18.96], [0.11, 12.0, 19.47], [0.02, 5.6, 19.57], [2.03, 2.38, 19.77], [2.12, 8.24, 20.37], [2.19, 11.36, 21.23], [2.05, 4.71, 20.43], [7.76, 0.24, 22.39], [0.14, 6.01, 22.03], [8.03, 2.71, 22.16], [0.08, 8.26, 22.51], [2.06, 4.86, 22.72], [1.86, 10.12, 23.94], [1.96, 1.37, 23.48], [1.84, 6.99, 24.59], [4.05, 10.71, 7.31], [4.05, 4.63, 7.01], [4.05, 1.23, 7.28], [4.05, 6.86, 7.75], [6.08, 3.72, 7.75], [6.08, 9.27, 7.87], [6.08, 0.14, 8.46], [6.08, 5.94, 8.5], [4.05, 1.32, 9.97], [4.05, 7.31, 10.0], [4.06, 3.93, 10.31], [4.05, 9.61, 10.64], [6.08, 6.4, 10.85], [6.08, 12.06, 11.12], [6.08, 2.6, 11.49], [6.08, 8.68, 11.46], [4.05, 3.99, 12.97], [4.05, 10.05, 12.97], [4.05, 6.64, 13.31], [4.05, 0.2, 13.65], [6.08, 9.13, 13.79], [6.08, 2.7, 14.13], [6.08, 5.34, 14.47], [6.08, 11.4, 14.47], [4.05, 6.7, 15.98], [4.05, 0.64, 15.98], [4.05, 9.35, 16.32], [4.05, 2.91, 16.66], [6.08, 11.84, 16.8], [6.08, 5.41, 17.14], [6.08, 8.05, 17.49], [6.08, 1.99, 17.49], [3.93, 9.48, 19.0], [4.05, 3.38, 18.95], [4.0, 12.03, 19.44], [4.04, 5.64, 19.58], [6.05, 2.41, 19.78], [6.16, 8.07, 20.2], [6.05, 10.89, 20.33], [6.05, 4.75, 20.41], [4.39, 0.08, 23.22], [4.0, 6.13, 22.1], [3.94, 2.59, 22.18], [4.29, 8.35, 22.62], [6.1, 5.11, 22.67], [6.34, 10.44, 22.9], [6.09, 2.3, 23.76], [6.27, 7.32, 23.45], [0.38, 4.09, 36.19], [6.83, 5.62, 36.05], [0.96, 5.61, 35.66], [2.0, 5.6, 34.26], [0.26, 4.09, 33.93], [6.59, 5.6, 33.61], [7.65, 5.61, 32.24], [1.82, 5.61, 31.89], [0.05, 4.09, 31.56], [1.1, 4.09, 30.18], [7.43, 5.62, 29.85], [1.61, 5.61, 29.5], [6.73, 4.08, 28.17], [0.9, 4.1, 27.82], [7.23, 5.61, 27.51], [0.11, 5.6, 26.09], [6.51, 4.1, 25.86], [0.78, 4.13, 25.54], [0.38, 7.12, 36.19], [6.83, 8.65, 36.05], [0.96, 8.64, 35.66], [2.0, 8.63, 34.26], [0.26, 7.12, 33.93], [6.59, 8.63, 33.61], [7.65, 8.63, 32.24], [1.82, 8.64, 31.89], [0.05, 7.12, 31.56], [1.1, 7.12, 30.18], [7.43, 8.64, 29.83], [1.61, 8.64, 29.5], [6.71, 7.13, 28.17], [0.85, 7.13, 27.79], [7.23, 8.62, 27.46], [0.04, 8.61, 25.98], [6.36, 7.19, 25.24], [0.6, 7.09, 25.48], [4.43, 5.61, 36.19], [2.78, 7.13, 36.05], [5.01, 7.12, 35.66], [6.05, 7.12, 34.26], [4.32, 5.61, 33.93], [2.54, 7.12, 33.61], [3.59, 7.12, 32.24], [5.87, 7.12, 31.89], [4.11, 5.6, 31.56], [5.15, 5.61, 30.18], [3.37, 7.13, 29.84], [5.66, 7.13, 29.51], [2.67, 5.61, 28.15], [4.96, 5.64, 27.81], [3.17, 7.13, 27.43], [4.3, 7.14, 26.09], [2.49, 5.6, 25.82], [4.83, 5.6, 25.52], [0.38, 10.15, 36.19], [6.83, 11.67, 36.05], [0.96, 11.66, 35.66], [2.0, 11.66, 34.26], [0.26, 10.15, 33.93], [6.59, 11.66, 33.61], [7.65, 11.66, 32.24], [1.82, 11.67, 31.89], [0.05, 10.15, 31.56], [1.1, 10.15, 30.18], [7.44, 11.66, 29.84], [1.61, 11.66, 29.52], [6.72, 10.14, 28.13], [0.87, 10.15, 27.73], [7.28, 11.64, 27.48], [0.17, 11.65, 26.03], [6.32, 10.24, 25.25], [0.54, 10.12, 25.39], [4.43, 8.64, 36.19], [2.78, 10.16, 36.05], [5.01, 10.15, 35.66], [6.05, 10.15, 34.26], [4.32, 8.64, 33.93], [2.54, 10.15, 33.61], [3.59, 10.15, 32.24], [5.87, 10.15, 31.89], [4.11, 8.63, 31.56], [5.15, 8.64, 30.18], [3.36, 10.15, 29.84], [5.66, 10.15, 29.5], [2.63, 8.65, 28.11], [4.95, 8.66, 27.76], [3.11, 10.18, 27.44], [4.21, 10.19, 26.13], [2.49, 8.55, 25.68], [4.74, 8.7, 25.51], [0.38, 1.06, 36.19], [6.83, 2.59, 36.05], [0.96, 2.58, 35.66], [2.0, 2.57, 34.26], [0.26, 1.06, 33.93], [6.59, 2.57, 33.61], [7.65, 2.58, 32.24], [1.82, 2.58, 31.89], [0.05, 1.06, 31.56], [1.1, 1.06, 30.18], [7.44, 2.57, 29.86], [1.61, 2.58, 29.52], [6.75, 1.05, 28.15], [0.92, 1.06, 27.8], [7.27, 2.57, 27.48], [0.23, 2.58, 26.1], [6.51, 0.98, 25.86], [0.76, 1.06, 25.47], [4.43, 11.67, 36.19], [2.78, 1.07, 36.05], [5.01, 1.06, 35.66], [6.05, 1.06, 34.26], [4.32, 11.67, 33.93], [2.54, 1.06, 33.61], [3.59, 1.06, 32.24], [5.87, 1.06, 31.89], [4.11, 11.66, 31.56], [5.15, 11.67, 30.18], [3.38, 1.06, 29.87], [5.68, 1.06, 29.51], [2.64, 11.67, 28.17], [4.94, 11.64, 27.81], [3.18, 1.07, 27.54], [4.25, 1.09, 26.23], [2.53, 11.82, 25.64], [4.75, 11.72, 25.55], [4.43, 2.58, 36.19], [2.78, 4.1, 36.05], [5.01, 4.09, 35.66], [6.05, 4.09, 34.26], [4.32, 2.58, 33.93], [2.54, 4.09, 33.61], [3.59, 4.09, 32.24], [5.87, 4.09, 31.89], [4.11, 2.58, 31.56], [5.15, 2.58, 30.18], [3.38, 4.1, 29.86], [5.67, 4.09, 29.52], [2.67, 2.58, 28.18], [4.96, 2.58, 27.86], [3.22, 4.09, 27.53], [4.25, 4.11, 26.13], [2.48, 2.66, 25.76], [4.81, 2.57, 25.61]], "relaxed_positions_A": [[0.0, 10.71, 7.31], [0.0, 4.63, 7.01], [0.0, 1.23, 7.28], [8.1, 6.86, 7.75], [2.02, 3.72, 7.75], [2.03, 9.27, 7.87], [2.03, 0.14, 8.46], [2.03, 5.94, 8.5], [8.1, 1.32, 9.97], [0.0, 7.31, 10.0], [0.0, 3.93, 10.31], [8.1, 9.61, 10.64], [2.03, 6.4, 10.85], [2.03, 12.06, 11.12], [2.02, 2.6, 11.49], [2.03, 8.68, 11.46], [0.0, 3.99, 12.97], [0.0, 10.05, 12.97], [0.0, 6.64, 13.31], [0.0, 0.2, 13.65], [2.03, 9.13, 13.79], [2.03, 2.7, 14.13], [2.03, 5.34, 14.47], [2.03, 11.4, 14.47], [0.0, 6.7, 15.98], [0.0, 0.64, 15.98], [0.0, 9.35, 16.32], [0.0, 2.91, 16.66], [2.03, 11.84, 16.8], [2.03, 5.41, 17.14], [2.03, 8.05, 17.49], [2.03, 1.99, 17.49], [0.23, 9.53, 19.09], [8.1, 3.36, 18.97], [0.01, 12.05, 19.26], [0.03, 5.59, 19.59], [2.02, 2.37, 19.81], [2.08, 8.11, 20.27], [2.53, 11.49, 21.23], [2.03, 4.69, 20.47], [8.08, -0.0, 21.94], [0.13, 6.06, 22.04], [7.98, 2.64, 22.27], [0.04, 8.31, 22.43], [2.03, 4.9, 22.76], [1.77, 9.96, 24.19], [1.84, 1.33, 23.46], [1.81, 6.91, 24.78], [4.05, 10.71, 7.31], [4.05, 4.63, 7.01], [4.05, 1.23, 7.28], [4.05, 6.86, 7.75], [6.08, 3.72, 7.75], [6.08, 9.27, 7.87], [6.08, 0.14, 8.46], [6.08, 5.94, 8.5], [4.05, 1.32, 9.97], [4.05, 7.31, 10.0], [4.06, 3.93, 10.31], [4.05, 9.61, 10.64], [6.08, 6.4, 10.85], [6.08, 12.06, 11.12], [6.08, 2.6, 11.49], [6.08, 8.68, 11.46], [4.05, 3.99, 12.97], [4.05, 10.05, 12.97], [4.05, 6.64, 13.31], [4.05, 0.2, 13.65], [6.08, 9.13, 13.79], [6.08, 2.7, 14.13], [6.08, 5.34, 14.47], [6.08, 11.4, 14.47], [4.05, 6.7, 15.98], [4.05, 0.64, 15.98], [4.05, 9.35, 16.32], [4.05, 2.91, 16.66], [6.08, 11.84, 16.8], [6.08, 5.41, 17.14], [6.08, 8.05, 17.49], [6.08, 1.99, 17.49], [3.79, 9.55, 19.1], [4.04, 3.38, 18.96], [4.09, 12.07, 19.24], [4.03, 5.62, 19.62], [6.06, 2.4, 19.8], [6.12, 8.08, 20.16], [6.03, 10.8, 20.26], [6.06, 4.77, 20.42], [4.29, -0.01, 23.26], [3.97, 6.21, 22.15], [4.01, 2.72, 22.24], [4.29, 8.4, 22.67], [6.07, 5.12, 22.68], [6.33, 10.53, 22.85], [5.98, 2.25, 23.87], [6.29, 7.35, 23.49], [0.4, 4.03, 36.49], [6.85, 5.55, 36.35], [0.98, 5.54, 35.96], [2.02, 5.54, 34.56], [0.28, 4.03, 34.23], [6.61, 5.54, 33.91], [7.67, 5.54, 32.54], [1.84, 5.55, 32.2], [0.08, 4.03, 31.86], [1.12, 4.03, 30.48], [7.45, 5.54, 30.12], [1.64, 5.55, 29.8], [6.74, 4.0, 28.45], [0.93, 4.02, 28.04], [7.24, 5.51, 27.78], [0.16, 5.51, 26.38], [6.54, 4.06, 25.93], [0.8, 4.04, 25.75], [0.4, 7.06, 36.49], [6.85, 8.58, 36.35], [0.98, 8.57, 35.96], [2.02, 8.57, 34.56], [0.28, 7.06, 34.23], [6.61, 8.57, 33.91], [7.67, 8.57, 32.54], [1.84, 8.58, 32.2], [0.08, 7.06, 31.86], [1.12, 7.06, 30.48], [7.45, 8.57, 30.1], [1.62, 8.57, 29.79], [6.71, 7.04, 28.45], [0.85, 7.06, 27.98], [7.22, 8.54, 27.75], [0.04, 8.5, 26.28], [6.32, 7.21, 25.29], [0.56, 6.99, 25.7], [4.45, 5.55, 36.49], [2.8, 7.07, 36.35], [5.03, 7.06, 35.96], [6.07, 7.06, 34.56], [4.34, 5.55, 34.23], [2.56, 7.06, 33.91], [3.62, 7.06, 32.54], [5.89, 7.06, 32.2], [4.13, 5.54, 31.86], [5.17, 5.55, 30.48], [3.39, 7.08, 30.1], [5.68, 7.06, 29.82], [2.68, 5.56, 28.42], [4.99, 5.59, 27.99], [3.17, 7.08, 27.69], [4.3, 7.08, 26.33], [2.51, 5.51, 25.98], [4.83, 5.55, 25.7], [0.4, 10.09, 36.49], [6.85, 11.61, 36.35], [0.98, 11.6, 35.96], [2.02, 11.6, 34.56], [0.28, 10.09, 34.23], [6.61, 11.6, 33.91], [7.67, 11.6, 32.54], [1.84, 11.61, 32.2], [0.08, 10.09, 31.86], [1.12, 10.09, 30.48], [7.46, 11.59, 30.11], [1.62, 11.61, 29.82], [6.71, 10.08, 28.4], [0.86, 10.08, 27.87], [7.25, 11.6, 27.73], [0.15, 11.58, 26.26], [6.24, 10.22, 25.2], [0.4, 10.01, 25.62], [4.45, 8.57, 36.49], [2.8, 10.1, 36.35], [5.03, 10.09, 35.96], [6.07, 10.09, 34.56], [4.34, 8.58, 34.23], [2.56, 10.09, 33.91], [3.62, 10.09, 32.54], [5.89, 10.09, 32.2], [4.13, 8.57, 31.86], [5.17, 8.57, 30.48], [3.38, 10.09, 30.09], [5.68, 10.09, 29.8], [2.63, 8.58, 28.38], [4.98, 8.61, 27.91], [3.12, 10.12, 27.71], [4.2, 10.15, 26.36], [2.5, 8.44, 25.81], [4.73, 8.67, 25.67], [0.4, 1.0, 36.49], [6.85, 2.53, 36.35], [0.98, 2.52, 35.96], [2.02, 2.51, 34.56], [0.28, 1.0, 34.23], [6.61, 2.51, 33.91], [7.67, 2.51, 32.54], [1.84, 2.52, 32.2], [0.08, 1.0, 31.86], [1.12, 1.0, 30.48], [7.46, 2.51, 30.13], [1.64, 2.52, 29.83], [6.74, 0.99, 28.43], [0.95, 0.98, 27.99], [7.28, 2.5, 27.74], [0.27, 2.5, 26.37], [6.52, 0.92, 25.97], [0.76, 0.98, 25.7], [4.45, 11.6, 36.49], [2.8, 1.01, 36.35], [5.03, 1.0, 35.96], [6.07, 1.0, 34.56], [4.34, 11.61, 34.23], [2.56, 1.0, 33.91], [3.62, 1.0, 32.54], [5.89, 1.0, 32.2], [4.13, 11.6, 31.86], [5.17, 11.6, 30.48], [3.4, 1.0, 30.13], [5.69, 1.0, 29.81], [2.64, 11.61, 28.44], [4.93, 11.58, 27.99], [3.19, 1.02, 27.8], [4.24, 1.06, 26.44], [2.6, 11.84, 25.4], [4.75, 11.69, 25.73], [4.45, 2.52, 36.49], [2.8, 4.04, 36.35], [5.03, 4.03, 35.96], [6.07, 4.03, 34.56], [4.34, 2.52, 34.23], [2.56, 4.03, 33.91], [3.62, 4.03, 32.54], [5.89, 4.03, 32.2], [4.13, 2.51, 31.86], [5.17, 2.52, 30.48], [3.41, 4.04, 30.13], [5.69, 4.02, 29.82], [2.69, 2.53, 28.47], [4.97, 2.52, 28.05], [3.22, 4.04, 27.77], [4.28, 4.06, 26.36], [2.48, 2.6, 25.8], [4.77, 2.53, 25.78]], "largest_force_eV_per_A": 0.071}, "notes_on_the_results": {"warnings": ["The joined cell has rearranged, moving an atom of O in AgLaOS by 1.4 Å, and another search could end elsewhere.", "The crystals have begun to react or mix, and the values include that. These atoms have lost at least half of their shortest bonds to their own crystal, and are bonded to the other: 1 S of AgLaOS (from Ag to B) and 1 O of AgLaOS (from La to B)."]}, "run_times": ["structure search with the learned potential PET-MAD and D3 (240 atoms): 538 s on 16 vCPUs (AMD EPYC).", "r²SCAN+rVV10 potentials and edges of a bulk crystal in our DFT code (8 atoms): 13 s on 16 vCPUs (Intel Xeon).", "HSE06 band edges of a bulk crystal in our DFT code (8 atoms): 17 s on 16 vCPUs (Intel Xeon).", "r²SCAN+rVV10 relaxation of a slab in our DFT code, 3 runs (96 to 240 atoms): 115 to 1,613 s each on 16 vCPUs (Intel Xeon).", "r²SCAN+rVV10 single point of a slab in our DFT code, 3 runs (96 to 240 atoms): 90 to 1,025 s each on 16 vCPUs (Intel Xeon)."]}